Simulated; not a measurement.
{"formula": "HfZnGe", "space_group": "I4/mmm", "property": "plasma frequency and Fermi velocity", "method": {"name": "r²SCAN", "program": "The DFT code and BoltzTraP2 26.3.1", "known_error": "In our tests on 28 metals, its plasma frequencies missed the measured ones by 13% in the median and were mostly too high, most of all in the magnets Fe and FeSn, at 1.7 and 2.6 times the measured."}, "notes": ["BoltzTraP2 interpolated the bands from 210 irreducible k-points. The sums over the Fermi surface are at 300 K, without spin–orbit coupling. The plasma frequency is Drude's, unscreened. All electrons are taken to have one mean free path λ, which isn't calculated. Correlations that make electrons heavier are left out."], "values": {"plasma_frequency_eV": 4.49, "rms_fermi_velocity_1e5_m_per_s": 6.2, "resistivity_times_mean_free_path_1e-16_ohm_m2": 16.4, "lowest_plasma_frequency_eV": 3.22, "highest_plasma_frequency_eV": 5.01, "resistivity_times_mean_free_path_along_best_axis_1e-16_ohm_m2": 13.6, "resistivity_times_mean_free_path_along_worst_axis_1e-16_ohm_m2": 28.6}, "structure": {"cell": {"a": 3.855, "c": 13.664}, "sites": [["Hf", "4e", 0, 0, 0.1634], ["Zn", "4c", 0, 0.5, 0], ["Ge", "4e", 0, 0, 0.3589]], "relaxed_in": "r²SCAN", "starting_structure": "a guess, made by putting other elements into another crystal's structure, and relaxing or resizing it with learned potentials"}, "ground_state": {"method": "r²SCAN", "program": "dft", "energy_above_hull_meV_per_atom": 0, "magnetic_order": "none"}, "notes_on_the_results": {"notes": ["The plasma frequency is 5.01 eV in the ab plane and 3.22 along c, with a root mean square of 4.49. On their own k-mesh, these sums have 0.34 states per eV and atom at the Fermi level.", "The resistivity times λ is 13.6 × 10⁻¹⁶ Ω m² in the ab plane and 28.6 along c, with a harmonic mean of 16.4."]}, "run_times": {"this_property": ["r²SCAN single point with band energies, 3 runs (6 atoms, 400 k-points): from 11 s (bands at 87 k-points) to 26 s (bands at 320 k-points) on 4 vCPUs (AMD EPYC), summing to 57 s.", "BoltzTraP2, band interpolation and Boltzmann transport, 2 runs (6 atoms, 5 bands): 8 s (87 irreducible k-points) and 10 s (210 irreducible k-points) on 4 vCPUs (AMD EPYC).", "Together these used 5.0 vCPU-minutes."]}}